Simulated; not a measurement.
{"property": "segregation of a dopant, solute or vacancy to a planar fault", "host": "TiN", "host_structure": "rock-salt", "fault": "coherent twin boundary through the cations on (1 1 1)", "guest": "C on a site of N", "series": ["Guests on sites of N at the coherent twin boundary through the cations on (1 1 1) in rock-salt TiN"], "definition": "A segregation energy is that of the cell with the guest at a site, less that with it at the reference, 8.6 Å from the fault's middle. A negative one means that the fault binds the guest. The crystal is mirrored across the boundary.", "method": "r²SCAN, with plane waves and PAW, in a fixed periodic cell of 252 sites, in which the faults lie 17 Å apart and the guest 9.0 Å from its images. The learned potential PET-MAD, which knows no charge, relaxed 12 starts, with the guest or its neighbours pushed off each site. r²SCAN relaxed every atom, from each ideal site, keeping each start's symmetry. The plane waves faded out smoothly about a cutoff of 510 eV, with Gaussian smearing of 0.2 eV, and energies are taken to zero width. It was relaxed on 3×3×1 k-points, and its energy is on 8×8×2. The DFT code's search for lower electronic states ran on each final structure, on the coarser mesh, and included magnetic ones. PBEsol and RPBE repeated the main sites as single points on r²SCAN's structures, at 480 and 480 eV. The structures were scaled by 0.993 for PBEsol and 1.010 for RPBE, which brings the pure host to that functional's own volume. There is no spin–orbit coupling, and no vibration or temperature. Neighbours are listed out to 2.58 Å, or to 1.22 times the nearest one's distance if that is more.", "known_errors": "These segregation energies haven't been checked against measurements. Wider or longer cells, or denser k-meshes, moved the energies of ten substitutional solutes in nonmagnetic elemental metals by 0.005 eV (5%) on average, and at most by 0.02. Larger cells weren't tried in compounds. A search with three times the starts and no symmetry changed one of 13 cases drawn at random, none of them an interstitial, by over 0.01 eV. That was Ni in TiN, by 0.06, which can leave its site in several directions. A metal's expansion is an estimate, corrected by the finer mesh's stress and a guessed stiffness, and can differ by 0.05 Å from its relaxed structure's.", "doubts": ["Some of these results are doubtful; see the notes after them."], "segregation_energy_on_the_site_nearest_the_fault's_middle_eV": {"r2SCAN": 0.082, "PBEsol": 0.073, "RPBE": 0.078}, "agreement": "The methods agree on the sign. They span 0.009, or 12% of their mean size.", "lowest_site_near_the_fault": {"height_ang": -3.7, "segregation_energy_eV": {"r2SCAN": -0.021, "PBEsol": -0.022, "RPBE": -0.017}}, "sites": [{"height_ang": -1.29, "segregation_energy_eV": {"r2SCAN": 0.082, "PBEsol": 0.073, "RPBE": 0.078}, "r2SCAN": {"without_the_guest": {"neighbours_ang": "3 Ti at 2.096, 3 Ti at 2.159", "bader_charge_e": -1.8}, "neighbours_ang": "3 Ti at 2.079, 3 Ti at 2.156, 1 N at 2.578", "move_off_the_site_ang": 0.02, "bader_charge_e": -1.94, "segregation_on_the_coarser_mesh_eV": 0.059}}, {"height_ang": -3.7, "segregation_energy_eV": {"r2SCAN": -0.021, "PBEsol": -0.022, "RPBE": -0.017}, "r2SCAN": {"without_the_guest": {"neighbours_ang": "3 Ti at 2.116, 3 Ti at 2.126", "bader_charge_e": -1.82}, "neighbours_ang": "3 Ti at 2.096, 3 Ti at 2.105", "move_off_the_site_ang": 0.0, "bader_charge_e": -1.97, "segregation_on_the_coarser_mesh_eV": -0.035}}, {"height_ang": -6.16, "segregation_energy_eV": {"r2SCAN": -0.038}, "r2SCAN": {"without_the_guest": {"neighbours_ang": "6 Ti at 2.112", "bader_charge_e": -1.84}, "neighbours_ang": "6 Ti at 2.094", "move_off_the_site_ang": 0.0, "bader_charge_e": -1.98, "segregation_on_the_coarser_mesh_eV": -0.039}}, {"height_ang": -8.6, "role": "the reference", "stands_at_eV": 0.0, "r2SCAN": {"without_the_guest": {"neighbours_ang": "6 Ti at 2.120", "bader_charge_e": -1.83}, "neighbours_ang": "6 Ti at 2.099", "move_off_the_site_ang": 0.0, "bader_charge_e": -1.98}}], "change_in_the_fault's_energy_for_each_percent_of_those_sites_mJ_per_m2": {"about": "It's an estimate for dilute guests spread at random, with no segregation. One part sums the energies on the 4 atomic planes of N nearest the fault, and is uncertain by about 3.1, from the reference alone. The other is from the fault's own stress, as each per cent changes the lattice by +0.022%, taken as alike along all axes.", "r2SCAN": 3.9, "its_parts": {"from_the_sites": 2.5, "from_the_lattice": 1.4}}, "relaxation_volume_at_the_reference_from_the_cell's_pressure_r2SCAN_ang3": 1.2, "clean_fault_r2SCAN": {"energy_mJ_per_m2": 437, "expansion_along_the_normal_ang": 0.09, "volume_for_each_site_ang3": 9.53}, "perfect_crystal_r2SCAN": {"space_group": "Fm-3m (225)", "unstrained_cell_to_which_the_indices_refer": {"a_ang": 4.232, "b_ang": 4.232, "c_ang": 4.232, "alpha": 90.0, "beta": 90.0, "gamma": 90.0}, "bulk_modulus_at_fixed_shape_and_sites_GPa": 296}, "structures_r2SCAN": {"about": "The atoms are those nearest the guest, in Å from it, with z along the fault's normal.", "cell_ang": [[8.978, 0.0, 0.0], [-4.489, 7.775, 0.0], [0.0, 0.0, 34.388]], "at_a_height_of_-1.29_ang": ["C 0.000 0.000 0.000", "Ti 1.479 -0.854 -1.184", "Ti 0.000 1.708 -1.184", "Ti -1.479 -0.854 -1.184", "Ti 1.514 0.874 1.262", "Ti 0.000 -1.748 1.262", "Ti -1.514 0.874 1.262", "N 0.000 0.000 2.578", "N 1.498 0.865 -2.436", "N 0.000 -1.730 -2.436", "N -1.498 0.865 -2.436", "N 1.502 2.601 -0.024", "N -1.502 -2.602 -0.024", "N 3.004 0.000 -0.024", "N 1.502 -2.602 -0.024", "N -3.004 0.000 -0.024", "N -1.502 2.601 -0.024", "Ti 2.995 1.729 -1.216", "Ti 0.000 -3.459 -1.216", "Ti -2.995 1.729 -1.216", "Ti 0.000 0.000 -3.675", "Ti 2.999 -1.731 1.272", "Ti 0.000 3.463 1.272", "Ti -2.999 -1.731 1.272"], "at_the_reference": ["C 0.000 0.000 0.000", "Ti 1.483 0.856 1.214", "Ti 0.000 -1.712 1.214", "Ti 1.483 -0.856 -1.214", "Ti -1.483 0.856 1.214", "Ti 0.000 1.712 -1.214", "Ti -1.483 -0.856 -1.214", "N 1.500 0.866 -2.449", "N 1.500 -0.866 2.449", "N 0.000 -1.732 -2.449", "N 0.000 1.732 2.449", "N -1.500 0.866 -2.449", "N -1.500 -0.866 2.449", "N 1.501 2.599 0.000", "N -1.501 -2.599 0.000", "N 3.001 0.000 0.000", "N 1.501 -2.599 0.000", "N -3.001 0.000 0.000", "N -1.501 2.599 0.000", "Ti 0.000 0.000 3.662", "Ti 0.000 0.000 -3.662", "Ti 2.996 1.730 -1.228", "Ti 0.000 -3.460 -1.228", "Ti -2.996 1.730 -1.228", "Ti 2.996 -1.730 1.228", "Ti 0.000 3.460 1.228", "Ti -2.996 -1.730 1.228"]}, "notes_on_the_results": {"doubts": ["The two farthest sites differ by 0.038 eV, or 46% of the largest energy near the fault, so the reference is that uncertain."]}, "run_times": ["r²SCAN relaxation of the perfect crystal, in the DFT code (2 atoms): 21 s on 8 vCPUs (AMD EPYC).", "a search of a boundary's structures on the learned potential PET-MAD (28 atoms): 35 s on 16 vCPUs (Intel Xeon).", "r²SCAN relaxation of a fault, with single points of it and of the perfect crystal, in the DFT code (28 atoms): 541 s on 16 vCPUs (AMD EPYC).", "a search of a guest's sites and forms on the learned potential PET-MAD (252 atoms): 105 s on 16 vCPUs (AMD EPYC).", "r²SCAN runs of the wide cell without a guest, in the DFT code, 2 runs (252 atoms): 101 to 843 s each on 16 vCPUs (AMD EPYC).", "r²SCAN relaxation and single point of a guest at one site, in the DFT code, 4 runs (252 atoms): 836 to 4,175 s each on 32 vCPUs (AMD EPYC, Intel Xeon).", "PBEsol search for the perfect crystal's volume, in the DFT code (2 atoms): 8 s on 8 vCPUs (AMD EPYC).", "PBEsol single points on r²SCAN's structures, in the DFT code, 3 runs (252 atoms): 1,563 to 2,499 s each on 16 vCPUs (AMD EPYC 9755, Intel Xeon 6975P-C).", "RPBE search for the perfect crystal's volume, in the DFT code (2 atoms): 6 s on 8 vCPUs (AMD EPYC).", "RPBE single points on r²SCAN's structures, in the DFT code, 3 runs (252 atoms): 995 to 3,429 s each on 16 vCPUs (AMD EPYC 9755, Intel Xeon 6975P-C)."]}